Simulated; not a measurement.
{"property": "energy of slip along a plane", "host": "ZnO", "host_structure": "wurtzite", "slip": "slip by 1/3[1 -1 0 0] on (0 0 0 1), in the glide set", "condition": "10×10²⁰ free electrons per cm³", "series": ["The slip by 1/3[1 -1 0 0] on (0 0 0 1), in the glide set in wurtzite ZnO, by free carriers"], "definition": "It's the generalised stacking-fault energy: the excess over the perfect crystal, for each unit of area, as the crystal above a plane slips on that below. Its highest value is the unstable fault energy, and isn't a dislocation's Peierls barrier. On the straight path the atoms and the cell relax only along the normal. No atom relaxes along the vector, and the plane keeps its smallest cell, so a lower route may exist. Where the plane has unlike gaps between its layers of atoms, the curve is for one of them, which the structure shows. The carriers have a uniform background of opposite charge in place of dopants, in the neutral crystal's lattice. The smearing weakens their binding, and a deep level can draw only on the carriers of this short cell.", "method": "r²SCAN, with plane waves and PAW, in a leaning periodic cell of 16 atoms with no vacuum, and one slip plane in its 21 Å. The learned potential PET-MAD mapped 77 shifts, up to 0.7 Å to either side of the straight path, in the unstrained neutral crystal. It found no route over 4% lower, and r²SCAN's top fell by under 2% when it was shaken and freed sideways. The plane waves faded out smoothly about a cutoff of 540 eV, with Gaussian smearing of 0.1 eV, and energies are taken to zero width. It was relaxed on 11×11×1 k-points, and its energy is on 25×25×2. The DFT code's search for lower electronic states ran on each final structure, and included magnetic ones. HSE06, PBEsol and LDA repeated the highest points and the end as single points on r²SCAN's structures, at 510, 510 and 510 eV. The structures were scaled by 0.999 for PBEsol and 0.986 for LDA, which brings the pure host to that functional's own volume. HSE06 took the coarser mesh, and its energies add r²SCAN's change from that to the finer one. There is no spin–orbit coupling, and no vibration or temperature. Neighbours are listed out to 2.40 Å, or to 1.22 times the nearest one's distance if that is more.", "known_errors": "The energy of slip hasn't been checked against measurements. Cells half as long again moved six curves' tops by 0.3% on average. A search on a wider grid, with about four times the points, found no lower unbroken path for any of 20 curves drawn at random. The effect of strain or of carriers hasn't been checked against measurements.", "geometry_r2SCAN": {"vector_in_the_printed_cells_ang": [0.0, 1.868, 0.0], "its_length_ang": 1.868, "gap_between_the_atomic_planes_ang": 0.628}, "straight_path": {"highest_energy_mJ_per_m2": {"r2SCAN": 1004, "HSE06": 1002, "PBEsol": 948, "LDA": 1054}, "agreement": "The methods agree on the sign. They span 106, or 11% of their mean size.", "its_share_of_the_vector": 0.5, "steepest_slope_r2SCAN_GPa": 17.68, "curve_r2SCAN": {"share_of_the_vector": [0.1, 0.2, 0.3, 0.4, 0.5, 0.6, 0.7, 0.8, 0.9, 1.0], "energy_mJ_per_m2": [183, 505, 776, 944, 1004, 957, 803, 545, 235, 58.2], "restoring_stress_GPa": [16.06, 16.72, 11.92, 6.08, 0.35, -5.38, -11.21, -16.03, -15.51, 0.0], "expansion_along_the_normal_ang": [0.04, 0.12, 0.19, 0.23, 0.25, 0.24, 0.2, 0.13, 0.06, 0.02], "shortest_distance_across_the_plane_ang": ["O–Zn 1.90", "O–Zn 1.87", "O–Zn 1.85", "O–Zn 1.84", "O–Zn 1.84", "O–Zn 1.84", "O–Zn 1.85", "O–Zn 1.87", "O–Zn 1.91", "O–Zn 1.97"]}, "at_the_highest_point_r2SCAN": {"on_the_coarser_mesh_mJ_per_m2": 1001, "nearest_inequivalent_atoms": [{"element": "O", "height_ang": -3.03, "neighbours_ang": "1 Zn at 1.961, 3 Zn at 1.979", "bader_charge_e": -1.29}, {"element": "Zn", "height_ang": -2.38, "neighbours_ang": "1 O at 1.944, 3 O at 1.979", "bader_charge_e": 1.29}, {"element": "O", "height_ang": -0.43, "neighbours_ang": "2 Zn at 1.836, 1 Zn at 1.944", "bader_charge_e": -1.28}, {"element": "Zn", "height_ang": 0.43, "neighbours_ang": "2 O at 1.836, 1 O at 1.956", "bader_charge_e": 1.24}, {"element": "O", "height_ang": 2.39, "neighbours_ang": "1 Zn at 1.956, 3 Zn at 1.980", "bader_charge_e": -1.3}, {"element": "Zn", "height_ang": 3.04, "neighbours_ang": "1 O at 1.964, 3 O at 1.980", "bader_charge_e": 1.26}], "cell_ang": [[3.236, 0.0, 0.0], [1.618, 2.802, 0.0], [0.0, 0.934, 21.093]], "atoms_ang": ["Zn 1.618 0.934 0.199", "O 1.618 0.934 2.168", "Zn 3.236 1.868 2.811", "O 3.236 1.868 4.776", "Zn 1.618 0.934 5.425", "O 1.618 0.934 7.386", "Zn 3.236 1.868 8.039", "O 3.236 1.868 9.982", "Zn 1.618 1.868 10.850", "O 1.618 1.868 12.806", "Zn 3.236 2.802 13.461", "O 3.236 2.802 15.425", "Zn 1.618 1.868 16.072", "O 1.618 1.868 18.040", "Zn 3.236 2.802 18.682", "O 3.236 2.802 20.651"]}}, "energy_at_the_straight_path's_end_mJ_per_m2": {"r2SCAN": 58.2, "HSE06": 71.6, "PBEsol": 44.4, "LDA": 41.9}, "perfect_crystal_r2SCAN": {"space_group": "P6_3mc (186)", "unstrained_cell_to_which_the_indices_refer": {"a_ang": 3.236, "b_ang": 3.236, "c_ang": 5.212, "alpha": 90.0, "beta": 90.0, "gamma": 120.0}, "bulk_modulus_at_fixed_shape_and_sites_GPa": 150, "unstrained_gap_eV": 1.26, "atoms": [{"element": "Zn", "neighbours_ang": "3 O at 1.971, 1 O at 1.978", "bader_charge_e": 1.27}, {"element": "O", "neighbours_ang": "3 Zn at 1.971, 1 Zn at 1.978", "bader_charge_e": -1.3}]}, "run_times": ["r²SCAN relaxation of the perfect crystal, in the DFT code (4 atoms): 13 s on 8 vCPUs (AMD EPYC).", "a search of paths of slip on the learned potential PET-MAD (8 atoms): 18 s on 16 vCPUs (Intel Xeon).", "r²SCAN single points of the perfect crystal, in the DFT code (16 atoms): 35 s on 8 vCPUs (AMD EPYC).", "r²SCAN relaxations and single points along a slip, in the DFT code, 2 runs (16 atoms): 319 to 916 s each on 16 vCPUs (AMD EPYC, Intel Xeon).", "HSE06 single points on r²SCAN's structures, in the DFT code (16 atoms): 482 s on 16 vCPUs (AMD EPYC 9755).", "PBEsol search for the perfect crystal's volume, in the DFT code (4 atoms): 4 s on 8 vCPUs (AMD EPYC).", "PBEsol single points on r²SCAN's structures, in the DFT code (16 atoms): 218 s on 16 vCPUs (Intel Xeon).", "LDA search for the perfect crystal's volume, in the DFT code (4 atoms): 6 s on 8 vCPUs (AMD EPYC).", "LDA single points on r²SCAN's structures, in the DFT code (16 atoms): 88 s on 16 vCPUs (AMD EPYC)."]}